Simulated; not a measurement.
{"series": "Thermal ALD from Co(iPr-dad)2 and SiH2Cl2", "what_changes": "the film or its face", "about": "These values are gathered from the members' own records, and the series may have further members that aren't given here. A pair of members is compared in the methods that have both. The methods disagree on it if two put it in opposite orders, each by more than any stated margin, and it's otherwise too close to tell if one is within that margin. Signs are counted likewise. A percentage is null where the mean size is within the margin. Agreement between methods doesn't show that they're right.", "quantities": [{"quantity": "the lowest temperature at which one dose of the precursor by itself leaves a C atom a nm² in broken ligands, in K", "methods_and_checks": ["Our own mean-field simulations of thermal ALD on one face of the film, every 25 °C from 50 to 650 °C, with rate constants from plane-wave DFT: rev-vdW-DF2's structures and vibrations, and each functional's single points. Doses are 10 Pa of the precursor for 2 s and 100 Pa of each co-reactant for 10 s. optB88-vdW is close kin to rev-vdW-DF2, and RPBE has no dispersion, which can give a molecule a false barrier to landing. The model has only the film's own surface and buries free carbon only where a quantity says so, so it can miss the decomposition that ends a real window. It assumes that by-products never return, so that an uphill cycle can run, that a dose of Si or B limits itself, and that just one layer of a compound film can react in a cycle, and mixes freely. It also assumes that H and a co-reactant's own species don't crowd the precursor's, though in DFT's layers they do. Many windows rest on that, so a note gives rev-vdW-DF2's value with shared crowding where it differs. Each cycle has its own list of steps, whose choice can change a carbon-bearing precursor's growth hundreds of times, and decide whether there is any. A full layer can jam, since a step's products need their whole size in it, which can give a false lack of growth. Growth can be very sensitive to those sizes: making one residue 7% smaller cut one cycle's a hundredfold, and giving fragments that differ only in H their own sizes, in place of one, moved some onsets by over 200 K, in several functionals alike. Growth counts as the film's where it's near its composition, the precursor doesn't go on depositing with its residues, and no one foreign solid stays favoured, with over one atom a nm² of its foreign elements on the face, through all the doses (in unlimited growth, the precursor's) of the last cycle, or of most of the last ones where they swing. One usually is after some dose, so a real film may be impure. Growth doesn't count as self-limited where a longer dose of the precursor, or of a co-reactant with Al or Zn, was found to raise the deposit steeply, to several layers. All four functionals put every checked deposition from a halide, a carbonyl or RuO4 too far uphill, by about half of its enthalpy's mean size, so a lack of growth, or etching, may be false even where they agree. This model missed our pass mark against published processes (70% of each outcome right, and temperatures within 50 K, better than guessing their median and 75% in order). So did an earlier version, whose cases guided its changes. It ran at its own doses, on flat faces, and is fitted to no case, but wasn't built blind to any. Growth counted, self-limited or not, at any temperature that the paper tried, unless one foreign solid stayed favoured. The figures are rev-vdW-DF2's. Its new cases are too few for a pass. Of 6 processes that grew the metal, it grew it in 3, but all of those are just old cases with one more dose. In 6 that grew an oxide or a nitride, it grew no metal, but nothing else either. For 7 precursors, its temperatures of decomposition were a mean 219 K from the published ones (42% of the absolute temperature; +162 K with its sign), or 120 K (23%; +40 K) if their carbon can become graphite, against 85 K for guessing their median. Many of the published ones are only upper bounds, and one is disputed. On the old cases, which are no test of the changes, it grew the metal in 19 of the 24 that did (RPBE in 4, and rev-vdW-DF2 in 2 if every adsorbate crowds every other), and wrongly in 3 of the 11 that didn't. It was off by 78 K (16%; +58 K) in 18 lowest reported temperatures of growth, against 47 K for guessing, and by 267 K (50%; +255 K) in 8 of decomposition, or 126 K (24%; +37 K) with graphite, against 86 K. Temperatures outside 50 to 650 °C count as those ends, and without graphite 9 of the 15 precursors didn't decompose below 650 °C. Most of the processes that grew the metal burn the ligands of Ru, Rh or Ir, and none confirms the model's growth from a chloride, or of a silicide or an aluminide. The model also missed our pass mark on published processes for Co, Cu, Ni, Pt, W and four nitrides, with no silicide or aluminide among them. They were listed beforehand, but the model was then changed after runs on closely related cycles, and a few weren't calculated. In rev-vdW-DF2 it grew the metal in 13 of 15 that did (7 if every adsorbate crowds every other, and 4 in RPBE), though two of those were only a Cu precursor's own decomposition. The count stayed at 13 until more of nitrogen's steps were added, which made it 14, but that came after these results had been seen, so the gain is no test. It grew the metal in just 2 of 12 more that had been set aside as poorer tests. It grew a conducting nitride in 2 of 10 that did, and only from 450 °C. Of 28 that gave an oxide, another nitride or nothing, it wrongly grew the conductor in 11 (4 with that crowding), and nothing in 14. With O₂ or O₃ as the only co-reactant, all 12 processes of Co, Cu, Ni and W really gave oxides, but it gave the metal in 7. It was off by a mean 122 K (23% of the absolute temperature; +89 K with its sign) in 11 lowest reported temperatures of growth, most of all on the nitrides, against 79 K for guessing their median. In 11 temperatures of decomposition, many only bounds and none on Cu or Ni, it was off by 264 K (51%; +264 K), or 135 K (26%; +84 K) with graphite, against 66 K. Those figures count as 650 °C the 2 that didn't grow below that, and the 7 that didn't decompose (1 with graphite)."], "members": [{"member": "CoSi(100)", "note": "None up to 923 K in RPBE. Perhaps lower in rev-vdW-DF2, r²SCAN+rVV10 and optB88-vdW. At 650 °C in optB88-vdW the deposit rises in step with the precursor's dose, though the precursor alone deposits almost nothing. That run has only the shared steps, and may crowd the precursor's own O, N or Si differently, so either result may be false. The precursor's carbon has no sink in the model's main runs, so any that stays shuts the face, and limits the growth by assumption. A lack of deposition by the precursor alone, or a window's upper end, is therefore no sign that it's stable. In the other limit, if its carbon can also become graphite with no barrier, which may be too easy, the precursor alone first goes on depositing at 275 °C in rev-vdW-DF2. Only bare C atoms and chains become graphite, so any other fragments can jam the face, and delay that by over 100 K.", "rev-vdW-DF2": 323.0, "r²SCAN+rVV10": 323.0, "optB88-vdW": 323.0}, {"member": "CoSi₂(110)", "note": "None up to 923 K in RPBE. Perhaps lower in rev-vdW-DF2, r²SCAN+rVV10 and optB88-vdW. The precursor's carbon has no sink in the model's main runs, so any that stays shuts the face, and limits the growth by assumption. A lack of deposition by the precursor alone, or a window's upper end, is therefore no sign that it's stable. In the other limit, if its carbon can also become graphite with no barrier, which may be too easy, the precursor alone first goes on depositing at 500 °C in rev-vdW-DF2. Only bare C atoms and chains become graphite, so any other fragments can jam the face, and delay that by over 100 K.", "rev-vdW-DF2": 323.0, "r²SCAN+rVV10": 323.0, "optB88-vdW": 323.0}, {"member": "CoSi₂(111)", "note": "None up to 923 K in RPBE. Perhaps lower in rev-vdW-DF2, r²SCAN+rVV10 and optB88-vdW. Any metal from the precursor by itself grows at this compound face's rates, though it would soon cover the face, so such growth may be false. The precursor's carbon has no sink in the model's main runs, so any that stays shuts the face, and limits the growth by assumption. A lack of deposition by the precursor alone, or a window's upper end, is therefore no sign that it's stable. In the other limit, if its carbon can also become graphite with no barrier, which may be too easy, the precursor alone still stops up to 650 °C in rev-vdW-DF2. Other residues, or fragments that don't reach bare C, can still shut the face, so that is no sign of stability either.", "rev-vdW-DF2": 323.0, "r²SCAN+rVV10": 323.0, "optB88-vdW": 323.0}], "agreement": {"margin": 25.0, "all methods": {"on_each_member's_sign": {"agree": 3, "disagree": 0}, "on_each_pair's_order": {"agree": 0, "disagree": 0, "too_close_to_tell": 3}}, "r²SCAN+rVV10 against rev-vdW-DF2": {"on_each_member's_sign": {"agree": 3, "disagree": 0}, "on_each_pair's_order": {"agree": 0, "disagree": 0, "too_close_to_tell": 3}, "mean_difference": 0.0, "mean_absolute_difference_as_percent_of_the_mean_size": 0.0, "mean_absolute_difference_in_changes_between_members_as_percent_of_their_mean_size": null}, "optB88-vdW against rev-vdW-DF2": {"on_each_member's_sign": {"agree": 3, "disagree": 0}, "on_each_pair's_order": {"agree": 0, "disagree": 0, "too_close_to_tell": 3}, "mean_difference": 0.0, "mean_absolute_difference_as_percent_of_the_mean_size": 0.0, "mean_absolute_difference_in_changes_between_members_as_percent_of_their_mean_size": null}}}, {"quantity": "the lowest temperature at which the precursor by itself goes on depositing if its carbon can also become graphite with no barrier, in K", "methods_and_checks": ["Our own mean-field simulations of thermal ALD on one face of the film, every 25 °C from 50 to 650 °C, with rate constants from plane-wave DFT: rev-vdW-DF2's structures and vibrations, and each functional's single points. Doses are 10 Pa of the precursor for 2 s and 100 Pa of each co-reactant for 10 s. optB88-vdW is close kin to rev-vdW-DF2, and RPBE has no dispersion, which can give a molecule a false barrier to landing. The model has only the film's own surface and buries free carbon only where a quantity says so, so it can miss the decomposition that ends a real window. It assumes that by-products never return, so that an uphill cycle can run, that a dose of Si or B limits itself, and that just one layer of a compound film can react in a cycle, and mixes freely. It also assumes that H and a co-reactant's own species don't crowd the precursor's, though in DFT's layers they do. Many windows rest on that, so a note gives rev-vdW-DF2's value with shared crowding where it differs. Each cycle has its own list of steps, whose choice can change a carbon-bearing precursor's growth hundreds of times, and decide whether there is any. A full layer can jam, since a step's products need their whole size in it, which can give a false lack of growth. Growth can be very sensitive to those sizes: making one residue 7% smaller cut one cycle's a hundredfold, and giving fragments that differ only in H their own sizes, in place of one, moved some onsets by over 200 K, in several functionals alike. Growth counts as the film's where it's near its composition, the precursor doesn't go on depositing with its residues, and no one foreign solid stays favoured, with over one atom a nm² of its foreign elements on the face, through all the doses (in unlimited growth, the precursor's) of the last cycle, or of most of the last ones where they swing. One usually is after some dose, so a real film may be impure. Growth doesn't count as self-limited where a longer dose of the precursor, or of a co-reactant with Al or Zn, was found to raise the deposit steeply, to several layers. All four functionals put every checked deposition from a halide, a carbonyl or RuO4 too far uphill, by about half of its enthalpy's mean size, so a lack of growth, or etching, may be false even where they agree. This model missed our pass mark against published processes (70% of each outcome right, and temperatures within 50 K, better than guessing their median and 75% in order). So did an earlier version, whose cases guided its changes. It ran at its own doses, on flat faces, and is fitted to no case, but wasn't built blind to any. Growth counted, self-limited or not, at any temperature that the paper tried, unless one foreign solid stayed favoured. The figures are rev-vdW-DF2's. Its new cases are too few for a pass. Of 6 processes that grew the metal, it grew it in 3, but all of those are just old cases with one more dose. In 6 that grew an oxide or a nitride, it grew no metal, but nothing else either. For 7 precursors, its temperatures of decomposition were a mean 219 K from the published ones (42% of the absolute temperature; +162 K with its sign), or 120 K (23%; +40 K) if their carbon can become graphite, against 85 K for guessing their median. Many of the published ones are only upper bounds, and one is disputed. On the old cases, which are no test of the changes, it grew the metal in 19 of the 24 that did (RPBE in 4, and rev-vdW-DF2 in 2 if every adsorbate crowds every other), and wrongly in 3 of the 11 that didn't. It was off by 78 K (16%; +58 K) in 18 lowest reported temperatures of growth, against 47 K for guessing, and by 267 K (50%; +255 K) in 8 of decomposition, or 126 K (24%; +37 K) with graphite, against 86 K. Temperatures outside 50 to 650 °C count as those ends, and without graphite 9 of the 15 precursors didn't decompose below 650 °C. Most of the processes that grew the metal burn the ligands of Ru, Rh or Ir, and none confirms the model's growth from a chloride, or of a silicide or an aluminide. The model also missed our pass mark on published processes for Co, Cu, Ni, Pt, W and four nitrides, with no silicide or aluminide among them. They were listed beforehand, but the model was then changed after runs on closely related cycles, and a few weren't calculated. In rev-vdW-DF2 it grew the metal in 13 of 15 that did (7 if every adsorbate crowds every other, and 4 in RPBE), though two of those were only a Cu precursor's own decomposition. The count stayed at 13 until more of nitrogen's steps were added, which made it 14, but that came after these results had been seen, so the gain is no test. It grew the metal in just 2 of 12 more that had been set aside as poorer tests. It grew a conducting nitride in 2 of 10 that did, and only from 450 °C. Of 28 that gave an oxide, another nitride or nothing, it wrongly grew the conductor in 11 (4 with that crowding), and nothing in 14. With O₂ or O₃ as the only co-reactant, all 12 processes of Co, Cu, Ni and W really gave oxides, but it gave the metal in 7. It was off by a mean 122 K (23% of the absolute temperature; +89 K with its sign) in 11 lowest reported temperatures of growth, most of all on the nitrides, against 79 K for guessing their median. In 11 temperatures of decomposition, many only bounds and none on Cu or Ni, it was off by 264 K (51%; +264 K), or 135 K (26%; +84 K) with graphite, against 66 K. Those figures count as 650 °C the 2 that didn't grow below that, and the 7 that didn't decompose (1 with graphite)."], "members": [{"member": "CoSi(100)", "note": "No temperature can be given in RPBE. At 650 °C in optB88-vdW the deposit rises in step with the precursor's dose, though the precursor alone deposits almost nothing. That run has only the shared steps, and may crowd the precursor's own O, N or Si differently, so either result may be false. The precursor's carbon has no sink in the model's main runs, so any that stays shuts the face, and limits the growth by assumption. A lack of deposition by the precursor alone, or a window's upper end, is therefore no sign that it's stable. In the other limit, if its carbon can also become graphite with no barrier, which may be too easy, the precursor alone first goes on depositing at 275 °C in rev-vdW-DF2. Only bare C atoms and chains become graphite, so any other fragments can jam the face, and delay that by over 100 K.", "rev-vdW-DF2": 548.0, "r²SCAN+rVV10": 573.0, "optB88-vdW": 573.0}, {"member": "CoSi₂(110)", "note": "No temperature can be given in RPBE. With shared crowding, none. The precursor's carbon has no sink in the model's main runs, so any that stays shuts the face, and limits the growth by assumption. A lack of deposition by the precursor alone, or a window's upper end, is therefore no sign that it's stable. In the other limit, if its carbon can also become graphite with no barrier, which may be too easy, the precursor alone first goes on depositing at 500 °C in rev-vdW-DF2. Only bare C atoms and chains become graphite, so any other fragments can jam the face, and delay that by over 100 K.", "rev-vdW-DF2": 773.0, "r²SCAN+rVV10": 848.0, "optB88-vdW": 773.0}, {"member": "CoSi₂(111)", "note": "No temperature can be given in rev-vdW-DF2, r²SCAN+rVV10 and RPBE. Any metal from the precursor by itself grows at this compound face's rates, though it would soon cover the face, so such growth may be false. The precursor's carbon has no sink in the model's main runs, so any that stays shuts the face, and limits the growth by assumption. A lack of deposition by the precursor alone, or a window's upper end, is therefore no sign that it's stable. In the other limit, if its carbon can also become graphite with no barrier, which may be too easy, the precursor alone still stops up to 650 °C in rev-vdW-DF2. Other residues, or fragments that don't reach bare C, can still shut the face, so that is no sign of stability either.", "optB88-vdW": 873.0}], "agreement": {"margin": 25.0, "all methods": {"on_each_member's_sign": {"agree": 2, "disagree": 0}, "on_each_pair's_order": {"agree": 1, "disagree": 0}}, "rev-vdW-DF2 against optB88-vdW": {"on_each_member's_sign": {"agree": 2, "disagree": 0}, "on_each_pair's_order": {"agree": 1, "disagree": 0}, "mean_difference": -12.5, "mean_absolute_difference_as_percent_of_the_mean_size": 1.9, "mean_absolute_difference_in_changes_between_members_as_percent_of_their_mean_size": 12.5}, "r²SCAN+rVV10 against optB88-vdW": {"on_each_member's_sign": {"agree": 2, "disagree": 0}, "on_each_pair's_order": {"agree": 1, "disagree": 0}, "mean_difference": 37.5, "mean_absolute_difference_as_percent_of_the_mean_size": 5.6, "mean_absolute_difference_in_changes_between_members_as_percent_of_their_mean_size": 37.5}}}, {"quantity": "the width of the film's window of self-limited growth up to 400 °C, in K (25 for each temperature in it)", "methods_and_checks": ["Our own mean-field simulations of thermal ALD on one face of the film, every 25 °C from 50 to 650 °C, with rate constants from plane-wave DFT: rev-vdW-DF2's structures and vibrations, and each functional's single points. Doses are 10 Pa of the precursor for 2 s and 100 Pa of each co-reactant for 10 s. optB88-vdW is close kin to rev-vdW-DF2, and RPBE has no dispersion, which can give a molecule a false barrier to landing. The model has only the film's own surface and buries free carbon only where a quantity says so, so it can miss the decomposition that ends a real window. It assumes that by-products never return, so that an uphill cycle can run, that a dose of Si or B limits itself, and that just one layer of a compound film can react in a cycle, and mixes freely. It also assumes that H and a co-reactant's own species don't crowd the precursor's, though in DFT's layers they do. Many windows rest on that, so a note gives rev-vdW-DF2's value with shared crowding where it differs. Each cycle has its own list of steps, whose choice can change a carbon-bearing precursor's growth hundreds of times, and decide whether there is any. A full layer can jam, since a step's products need their whole size in it, which can give a false lack of growth. Growth can be very sensitive to those sizes: making one residue 7% smaller cut one cycle's a hundredfold, and giving fragments that differ only in H their own sizes, in place of one, moved some onsets by over 200 K, in several functionals alike. Growth counts as the film's where it's near its composition, the precursor doesn't go on depositing with its residues, and no one foreign solid stays favoured, with over one atom a nm² of its foreign elements on the face, through all the doses (in unlimited growth, the precursor's) of the last cycle, or of most of the last ones where they swing. One usually is after some dose, so a real film may be impure. Growth doesn't count as self-limited where a longer dose of the precursor, or of a co-reactant with Al or Zn, was found to raise the deposit steeply, to several layers. All four functionals put every checked deposition from a halide, a carbonyl or RuO4 too far uphill, by about half of its enthalpy's mean size, so a lack of growth, or etching, may be false even where they agree. This model missed our pass mark against published processes (70% of each outcome right, and temperatures within 50 K, better than guessing their median and 75% in order). So did an earlier version, whose cases guided its changes. It ran at its own doses, on flat faces, and is fitted to no case, but wasn't built blind to any. Growth counted, self-limited or not, at any temperature that the paper tried, unless one foreign solid stayed favoured. The figures are rev-vdW-DF2's. Its new cases are too few for a pass. Of 6 processes that grew the metal, it grew it in 3, but all of those are just old cases with one more dose. In 6 that grew an oxide or a nitride, it grew no metal, but nothing else either. For 7 precursors, its temperatures of decomposition were a mean 219 K from the published ones (42% of the absolute temperature; +162 K with its sign), or 120 K (23%; +40 K) if their carbon can become graphite, against 85 K for guessing their median. Many of the published ones are only upper bounds, and one is disputed. On the old cases, which are no test of the changes, it grew the metal in 19 of the 24 that did (RPBE in 4, and rev-vdW-DF2 in 2 if every adsorbate crowds every other), and wrongly in 3 of the 11 that didn't. It was off by 78 K (16%; +58 K) in 18 lowest reported temperatures of growth, against 47 K for guessing, and by 267 K (50%; +255 K) in 8 of decomposition, or 126 K (24%; +37 K) with graphite, against 86 K. Temperatures outside 50 to 650 °C count as those ends, and without graphite 9 of the 15 precursors didn't decompose below 650 °C. Most of the processes that grew the metal burn the ligands of Ru, Rh or Ir, and none confirms the model's growth from a chloride, or of a silicide or an aluminide. The model also missed our pass mark on published processes for Co, Cu, Ni, Pt, W and four nitrides, with no silicide or aluminide among them. They were listed beforehand, but the model was then changed after runs on closely related cycles, and a few weren't calculated. In rev-vdW-DF2 it grew the metal in 13 of 15 that did (7 if every adsorbate crowds every other, and 4 in RPBE), though two of those were only a Cu precursor's own decomposition. The count stayed at 13 until more of nitrogen's steps were added, which made it 14, but that came after these results had been seen, so the gain is no test. It grew the metal in just 2 of 12 more that had been set aside as poorer tests. It grew a conducting nitride in 2 of 10 that did, and only from 450 °C. Of 28 that gave an oxide, another nitride or nothing, it wrongly grew the conductor in 11 (4 with that crowding), and nothing in 14. With O₂ or O₃ as the only co-reactant, all 12 processes of Co, Cu, Ni and W really gave oxides, but it gave the metal in 7. It was off by a mean 122 K (23% of the absolute temperature; +89 K with its sign) in 11 lowest reported temperatures of growth, most of all on the nitrides, against 79 K for guessing their median. In 11 temperatures of decomposition, many only bounds and none on Cu or Ni, it was off by 264 K (51%; +264 K), or 135 K (26%; +84 K) with graphite, against 66 K. Those figures count as 650 °C the 2 that didn't grow below that, and the 7 that didn't decompose (1 with graphite)."], "members": [{"member": "CoSi(100)", "note": "At 650 °C in optB88-vdW the deposit rises in step with the precursor's dose, though the precursor alone deposits almost nothing. That run has only the shared steps, and may crowd the precursor's own O, N or Si differently, so either result may be false. The precursor's carbon has no sink in the model's main runs, so any that stays shuts the face, and limits the growth by assumption. A lack of deposition by the precursor alone, or a window's upper end, is therefore no sign that it's stable. In the other limit, if its carbon can also become graphite with no barrier, which may be too easy, the precursor alone first goes on depositing at 275 °C in rev-vdW-DF2. Only bare C atoms and chains become graphite, so any other fragments can jam the face, and delay that by over 100 K. Growth counts as self-limited at 575 to 625 °C in optB88-vdW, but may not be saturated, since at up to 100 K less the deposit rises steeply with a longer dose.", "rev-vdW-DF2": 0.0, "r²SCAN+rVV10": 0.0, "optB88-vdW": 0.0, "RPBE": 0.0}, {"member": "CoSi₂(110)", "note": "The precursor's carbon has no sink in the model's main runs, so any that stays shuts the face, and limits the growth by assumption. A lack of deposition by the precursor alone, or a window's upper end, is therefore no sign that it's stable. In the other limit, if its carbon can also become graphite with no barrier, which may be too easy, the precursor alone first goes on depositing at 500 °C in rev-vdW-DF2. Only bare C atoms and chains become graphite, so any other fragments can jam the face, and delay that by over 100 K. Near or below the simulated amounts of SiCl*, DFT's layers rebuild the face or react, so their saturation is unsure, and a real face may go on reacting.", "rev-vdW-DF2": 0.0, "r²SCAN+rVV10": 0.0, "optB88-vdW": 0.0, "RPBE": 0.0}, {"member": "CoSi₂(111)", "note": "Any metal from the precursor by itself grows at this compound face's rates, though it would soon cover the face, so such growth may be false. The precursor's carbon has no sink in the model's main runs, so any that stays shuts the face, and limits the growth by assumption. A lack of deposition by the precursor alone, or a window's upper end, is therefore no sign that it's stable. In the other limit, if its carbon can also become graphite with no barrier, which may be too easy, the precursor alone still stops up to 650 °C in rev-vdW-DF2. Other residues, or fragments that don't reach bare C, can still shut the face, so that is no sign of stability either. ", "rev-vdW-DF2": 0.0, "r²SCAN+rVV10": 0.0, "optB88-vdW": 0.0, "RPBE": 0.0}], "agreement": {"margin": 25.0, "all methods but RPBE": {"on_each_member's_sign": {"agree": 0, "disagree": 0, "too_close_to_tell": 3}, "on_each_pair's_order": {"agree": 0, "disagree": 0, "too_close_to_tell": 3}}, "all methods": {"on_each_member's_sign": {"agree": 0, "disagree": 0, "too_close_to_tell": 3}, "on_each_pair's_order": {"agree": 0, "disagree": 0, "too_close_to_tell": 3}}, "r²SCAN+rVV10 against rev-vdW-DF2": {"on_each_member's_sign": {"agree": 0, "disagree": 0, "too_close_to_tell": 3}, "on_each_pair's_order": {"agree": 0, "disagree": 0, "too_close_to_tell": 3}, "mean_difference": 0.0, "mean_absolute_difference_as_percent_of_the_mean_size": null, "mean_absolute_difference_in_changes_between_members_as_percent_of_their_mean_size": null}, "optB88-vdW against rev-vdW-DF2": {"on_each_member's_sign": {"agree": 0, "disagree": 0, "too_close_to_tell": 3}, "on_each_pair's_order": {"agree": 0, "disagree": 0, "too_close_to_tell": 3}, "mean_difference": 0.0, "mean_absolute_difference_as_percent_of_the_mean_size": null, "mean_absolute_difference_in_changes_between_members_as_percent_of_their_mean_size": null}, "RPBE against rev-vdW-DF2": {"on_each_member's_sign": {"agree": 0, "disagree": 0, "too_close_to_tell": 3}, "on_each_pair's_order": {"agree": 0, "disagree": 0, "too_close_to_tell": 3}, "mean_difference": 0.0, "mean_absolute_difference_as_percent_of_the_mean_size": null, "mean_absolute_difference_in_changes_between_members_as_percent_of_their_mean_size": null}}}]}